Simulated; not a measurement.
{"material": "Pm-3m TiTc(100) on Pnma BaH₂(100)", "family": "metals on semiconductors and insulators", "design": {"substrate": "BaH2", "film": "TiTc", "fit": 1}, "method": "One abrupt interface between two stoichiometric slabs in vacuum, at 0 K, with the film strained to the substrate. Indices are on the axes of each space group's standard setting. Each crystal was relaxed beforehand in r²SCAN+rVV10 in VASP. The learned potential PET-MAD ranked its faces and endings, and with D3 chose the arrangement, and but for magnetic metals and some other magnets set the film's thinning and inner displacements and each slab's far face, which DFT holds as they are. r²SCAN+rVV10 in our DFT code (PAW, 480 eV, dipole correction) relaxed up to 6 Å on each side of the interface, and the same atoms of each slab alone, for up to three pairs of endings. The values are those of the pair with the highest work of separation less the cost of its two cuts, which is the potential's less what the bare slabs gain in DFT. Band edges are those of the unstrained bulk crystals in HSE06, plus any spin–orbit shift from r²SCAN in VASP, lined up by the atoms' potentials in each slab's middle, and followed to the interface along any field there.", "check_against_measurements": {"summary": "The barriers were compared with published measurements on 249 pairs, whatever face was measured and with a pair's two barriers related by its measured gap, and were 0.45 eV off for electrons and 0.53 for holes (root mean square), with the largest misses on wide gaps. Their differences between two substrates under one metal beat predicting none, though for electrons only narrowly without the gaps of over 5 eV, but those between two metals on one substrate didn't: they were 0.44 eV off against 0.38, though 70% of those measured at 0.2 eV or more had the right sign. The works were compared with those of 62 pairs, mostly from liquid drops on ceramics or glass and then raised by 28% (the median by which the solid metals' calculated surface energies exceed their liquids' measured surface tensions), and were 0.76 J/m² too high on average, most of all on nitrides, SiC and diamond, and their differences were worse than predicting none (1.04 against 0.54 J/m²). The dipole is unchecked. Where two metals' barriers were calculated to differ by 0.65 eV or more, the measured difference was typically a third of that, so a ranking of metals is the calculation's, and may not hold in real contacts. The 25 electron barriers that were calculated at 0.6 eV or less, with 1.5 eV or more for holes, were 0.5 eV too low on average. About a fifth of the library was added after this comparison: most of its magnets, ordered alloys and semimetals, every crystal of over 24 atoms, and those with Pr, Nd or a noble gas. Eleven electron barriers with those metals, seven of them Cr's, were then 0.77 eV off, or 0.43 without Cr on BN, which was 2.2 eV too low. Three more were stopped unfinished.", "properties": {"electron barrier": {"bar": "missed, with an error in a change of substrate of 0.63 eV, against a bar of 0.40 and 1.31 for predicting no change", "least_change_taken_as_resolved": "0.65 eV"}, "hole barrier": {"bar": "missed, with an error in a change of substrate of 0.80 eV, against a bar of 0.40 and 1.71 for predicting no change", "least_change_taken_as_resolved": "0.8 eV"}}, "failed": {"a barrier's change between two metals on one substrate": "an error of 0.44 eV, against a bar of 0.40 and 0.38 for predicting no change", "work of separation": "an error in a change of 1.04 J/m², against a bar of 0.45 and 0.54 for predicting no change"}}, "known_limit": "Against measurements of liquid metals on crystals with a gap, this method's works of separation did worse than predicting no change. They are those of ideal, clean faces, and can be many times the measured ones, above all on diamond, SiC and nitrides.", "warnings": ["Nothing tests how far the two crystals would react in time, or whether this interface could be grown. Other faces, endings or oxygen contents can give very different values."], "caution": "Some of these results are doubtful; see the notes after them.", "substrate": {"formula": "BaH2", "space_group": "Pnma", "lattice_lengths_A": [6.746, 4.127, 7.827], "face": "(100)", "cells_in_the_ending": 1, "outer_planes_before_relaxing": "H, H at 0.8 Å, Ba₂ at 1.5 Å, H at 2.2 Å", "on_the_relaxed_bare_face": "each element's outermost atom lies at a depth of 0.0 Å for H and 0.9 Å for Ba", "hse06_gap_eV": 3.88, "r2scan_rvv10_gap_without_spin_orbit_coupling_eV": 3.29, "spin_orbit_coupling_included": true, "bare_ionisation_energy_eV": 5.55, "bare_electron_affinity_eV": 1.67}, "film": {"formula": "TiTc", "space_group": "Pm-3m", "lattice_lengths_A": [3.088, 3.088, 3.088], "face": "(100)", "cells_in_the_ending": 1, "outer_planes_before_relaxing": "Tc, Ti at 1.5 Å", "on_the_relaxed_bare_face": "each element's outermost atom lies at a depth of 0.0 Å for Tc and 1.4 Å for Ti", "note": "The lattice lengths are the unstrained crystal's, and the bare levels the strained film's.", "bare_work_function_eV": 4.28}, "fit": "10 cells of TiTc(100) on 3 of BaH₂(100), with [011] along [011], in 96.9 Å² and 188 atoms; the film is strained by +4.9% and −3.1% in the plane and −0.2% along its normal", "values": {"electron_barrier_eV": 1.27, "hole_barrier_eV": 2.61, "work_of_separation_J_per_m2": 1.99, "shortest_distance_across_A": 1.76, "interface_dipole_eV": 1.34}, "standard_errors": {}, "definitions": {"electron_barrier_eV": "The substrate's conduction edge less the Fermi level.", "hole_barrier_eV": "The Fermi level less the substrate's valence edge.", "work_of_separation_J_per_m2": "The energy to part the interface into two relaxed slabs, with the film still strained.", "shortest_distance_across_A": "The shortest distance between an atom of the substrate and one of the film.", "interface_dipole_eV": "How far joining raises the film's levels against the substrate's, from where a common vacuum level puts them."}, "search": ["the learned potential PET-MAD, with D3's dispersion, relaxed 32 placings of 2 pairs of endings, and has a work of separation of 1.89 J/m² for this one", "BaH₂ ends, before relaxing and in one cell of its face, in H, H at 0.8 Å, Ba₂ at 1.5 Å, H at 2.2 Å", "TiTc ends, before relaxing and in one cell of its face, in Tc, Ti at 1.5 Å"], "other_endings": ["in the same DFT with TiTc ending in Ti, Tc at 1.5 Å, which ranks 1.04 J/m² behind: electron barrier 0.64 eV, hole barrier 3.24 eV, dipole +1.07 eV and work of separation 1.18 J/m², with a bare work function of 3.38 eV for TiTc and Ti–H nearest across (its joined cell's furthest atom, of H, moved 0.71 Å)"], "bonding": "shortest distance across 1.76 Å (Tc–H, the film's atom first); contacts within 1.17 times their covalent radii and 0.7 Å of both atoms' shortest: Tc–H 9.3 per nm² at 1.76–1.96 Å, Tc–Ba 3.1 per nm² at 3.15–3.85 Å", "structure": {"cell_A": [[4.127, 7.827, 0.0], [-8.255, 7.827, 0.0], [0.0, 0.0, 44.8]], "symbols": "H H Ba Ba H H H H Ba Ba H H H H Ba Ba H H H H Ba Ba H H H H Ba Ba H H H H Ba Ba H H H H Ba Ba H H H H Ba Ba H H H H Ba Ba H H H H Ba Ba H H H H Ba Ba H H H H Ba Ba H H H H Ba Ba H H H H Ba Ba H H H H Ba Ba H H H H Ba Ba H H H H Ba Ba H H H H Ba Ba H H Ti Tc Ti Tc Ti Tc Ti Tc Ti Tc Ti Tc Ti Tc Ti Tc Ti Tc Ti Tc Ti Tc Ti Tc Ti Tc Ti Tc Ti Tc Ti Tc Ti Tc Ti Tc Ti Tc Ti Tc Ti Tc Ti Tc Ti Tc Ti Tc Ti Tc Ti Tc Ti Tc Ti Tc Ti Tc Ti Tc Ti Tc Ti Tc Ti Tc Ti Tc Ti Tc Ti Tc Ti Tc Ti Tc Ti Tc Ti Tc", "substrate_atoms": 108, "positions_from_the_learned_potential_A": [[-5.15, 5.33, 6.69], [-1.03, 8.44, 7.03], [-3.09, 14.66, 7.62], [-1.03, 10.86, 7.96], [-3.09, 12.21, 8.6], [-3.09, 9.24, 9.26], [-5.16, 6.38, 9.74], [-1.03, 11.19, 10.54], [-3.09, 12.65, 11.18], [-1.03, 8.7, 11.26], [-7.22, 7.28, 11.94], [-3.1, 10.31, 12.72], [-5.16, 5.34, 13.12], [-1.03, 8.38, 13.9], [-7.22, 6.93, 14.54], [-1.03, 10.85, 14.67], [-3.1, 12.29, 15.31], [-3.1, 9.25, 16.09], [-5.16, 6.4, 16.49], [-1.03, 11.19, 17.27], [-3.1, 12.63, 17.91], [-1.03, 8.72, 18.05], [-7.22, 7.28, 18.68], [-3.1, 10.31, 19.47], [-5.16, 5.34, 19.86], [-1.03, 8.38, 20.65], [-7.22, 6.93, 21.28], [-1.02, 10.84, 21.45], [-3.09, 12.29, 22.05], [-3.07, 9.2, 22.92], [-5.18, 6.53, 23.33], [-1.03, 11.24, 24.01], [-3.1, 12.69, 24.71], [-0.91, 8.74, 24.87], [-7.34, 7.28, 25.66], [-2.92, 9.98, 26.44], [-5.15, 13.16, 6.69], [-5.15, 8.44, 7.03], [1.04, 6.83, 7.62], [-5.16, 10.86, 7.96], [1.03, 4.38, 8.6], [-7.22, 9.24, 9.26], [3.1, 6.38, 9.74], [-5.16, 11.19, 10.54], [1.03, 4.82, 11.18], [-5.16, 8.7, 11.26], [1.03, 7.28, 11.94], [1.03, 2.49, 12.72], [-5.16, 13.17, 13.12], [-5.16, 8.38, 13.9], [1.03, 6.93, 14.54], [-5.16, 10.85, 14.67], [1.03, 4.46, 15.31], [-7.22, 9.25, 16.09], [3.1, 6.4, 16.49], [-5.16, 11.19, 17.27], [1.03, 4.81, 17.91], [-5.16, 8.72, 18.05], [1.03, 7.28, 18.68], [1.03, 2.49, 19.47], [-5.16, 13.17, 19.86], [-5.16, 8.38, 20.65], [1.02, 6.91, 21.27], [-5.15, 10.86, 21.39], [1.02, 4.44, 22.0], [-7.23, 9.27, 22.86], [3.09, 6.38, 23.23], [-5.14, 11.28, 23.93], [0.97, 4.69, 24.65], [-5.18, 8.89, 24.79], [1.21, 7.01, 25.74], [0.74, 2.53, 26.16], [-1.03, 5.33, 6.69], [3.1, 8.44, 7.03], [-3.09, 6.83, 7.62], [-1.03, 3.04, 7.96], [-3.09, 4.38, 8.6], [1.03, 9.24, 9.26], [-1.03, 6.38, 9.74], [-1.03, 3.36, 10.54], [-3.09, 4.82, 11.18], [3.1, 8.7, 11.26], [-3.1, 7.28, 11.94], [1.03, 10.31, 12.72], [-1.03, 5.34, 13.12], [3.1, 8.38, 13.9], [-3.1, 6.93, 14.54], [-1.03, 3.02, 14.67], [-3.1, 4.46, 15.31], [1.03, 9.25, 16.09], [-1.03, 6.4, 16.49], [-1.03, 3.36, 17.27], [-3.1, 4.81, 17.91], [3.1, 8.72, 18.05], [-3.1, 7.28, 18.68], [1.03, 10.31, 19.47], [-1.03, 5.34, 19.86], [3.1, 8.38, 20.65], [-3.09, 6.92, 21.33], [-1.06, 3.02, 21.41], [-3.11, 4.46, 22.13], [1.02, 9.16, 22.83], [-1.0, 6.45, 23.3], [-1.08, 3.32, 23.95], [-3.05, 4.72, 24.89], [3.05, 8.65, 24.77], [-2.11, 6.96, 26.39], [1.03, 10.04, 25.78], [2.5, 8.24, 38.11], [1.47, 6.29, 36.83], [2.5, 8.25, 35.19], [1.46, 6.29, 33.71], [2.49, 8.24, 32.13], [1.49, 6.29, 30.54], [2.59, 8.13, 29.01], [1.08, 6.45, 27.44], [-6.16, 5.89, 38.11], [-3.07, 11.77, 36.83], [-6.17, 5.9, 35.19], [-3.08, 11.77, 33.71], [-6.19, 5.89, 32.21], [-3.11, 11.72, 30.61], [-2.11, 13.65, 29.3], [-2.83, 11.44, 27.57], [-4.93, 12.94, 38.11], [-5.96, 10.98, 36.83], [-4.93, 12.94, 35.19], [-5.97, 10.98, 33.71], [-4.94, 12.93, 32.12], [-5.97, 11.0, 30.6], [-4.93, 12.9, 28.9], [-6.34, 10.85, 27.57], [0.44, 4.33, 38.11], [-0.59, 2.37, 36.83], [0.43, 4.33, 35.19], [-0.6, 2.37, 33.71], [0.43, 4.34, 32.16], [-0.63, 2.37, 30.59], [0.46, 4.31, 29.14], [-0.6, 2.44, 27.52], [-1.21, 10.59, 38.11], [-2.25, 8.64, 36.83], [-1.22, 10.59, 35.19], [-2.25, 8.64, 33.71], [-1.22, 10.58, 32.16], [-2.26, 8.65, 30.61], [-1.19, 10.51, 29.12], [-2.77, 8.36, 27.43], [-4.1, 9.81, 38.11], [-5.13, 7.85, 36.83], [-4.11, 9.81, 35.19], [-5.14, 7.85, 33.71], [-4.11, 9.81, 32.17], [-5.14, 7.85, 30.65], [-4.19, 9.82, 29.13], [-5.03, 7.6, 27.61], [-6.99, 9.02, 38.11], [-3.9, 14.9, 36.83], [-7.0, 9.03, 35.19], [-3.9, 14.9, 33.71], [-7.01, 9.03, 32.17], [-3.93, 14.87, 30.58], [-7.0, 9.01, 29.16], [-7.43, 7.14, 27.46], [-0.39, 7.46, 38.11], [-1.42, 5.5, 36.83], [-0.39, 7.46, 35.19], [-1.43, 5.5, 33.71], [-0.38, 7.47, 32.16], [-1.39, 5.53, 30.6], [-0.38, 7.65, 29.14], [-1.17, 5.91, 27.55], [-3.27, 6.68, 38.11], [-4.31, 4.72, 36.83], [-3.28, 6.68, 35.19], [-4.31, 4.72, 33.71], [-3.28, 6.68, 32.2], [-4.33, 4.71, 30.65], [-3.28, 6.63, 29.27], [-4.81, 4.83, 27.63], [-2.45, 3.55, 38.11], [0.64, 9.42, 36.83], [-2.46, 3.55, 35.19], [0.64, 9.42, 33.71], [-2.46, 3.55, 32.15], [0.69, 9.45, 30.56], [-2.48, 3.76, 29.08], [1.2, 9.76, 27.52]], "relaxed_positions_A": [[-5.15, 5.33, 6.69], [-1.03, 8.44, 7.03], [-3.09, 14.66, 7.62], [-1.03, 10.86, 7.96], [-3.09, 12.21, 8.6], [-3.09, 9.24, 9.26], [-5.16, 6.38, 9.74], [-1.03, 11.19, 10.54], [-3.09, 12.65, 11.18], [-1.03, 8.7, 11.26], [-7.22, 7.28, 11.94], [-3.1, 10.31, 12.72], [-5.16, 5.34, 13.12], [-1.03, 8.38, 13.9], [-7.22, 6.93, 14.54], [-1.03, 10.85, 14.67], [-3.1, 12.29, 15.31], [-3.1, 9.25, 16.09], [-5.16, 6.4, 16.49], [-1.03, 11.19, 17.27], [-3.1, 12.63, 17.91], [-1.03, 8.72, 18.05], [-7.22, 7.28, 18.68], [-3.1, 10.31, 19.47], [-5.16, 5.34, 19.86], [-1.03, 8.38, 20.65], [-7.21, 6.95, 21.28], [-1.02, 10.85, 21.43], [-3.07, 12.31, 22.0], [-3.06, 9.2, 22.97], [-5.14, 6.54, 23.38], [-1.0, 11.23, 23.98], [-3.07, 12.71, 24.64], [-0.87, 8.72, 24.79], [-7.46, 7.3, 25.69], [-2.93, 10.06, 26.2], [-5.15, 13.16, 6.69], [-5.15, 8.44, 7.03], [1.04, 6.83, 7.62], [-5.16, 10.86, 7.96], [1.03, 4.38, 8.6], [-7.22, 9.24, 9.26], [3.1, 6.38, 9.74], [-5.16, 11.19, 10.54], [1.03, 4.82, 11.18], [-5.16, 8.7, 11.26], [1.03, 7.28, 11.94], [1.03, 2.49, 12.72], [-5.16, 13.17, 13.12], [-5.16, 8.38, 13.9], [1.03, 6.93, 14.54], [-5.16, 10.85, 14.67], [1.03, 4.46, 15.31], [-7.22, 9.25, 16.09], [3.1, 6.4, 16.49], [-5.16, 11.19, 17.27], [1.03, 4.81, 17.91], [-5.16, 8.72, 18.05], [1.03, 7.28, 18.68], [1.03, 2.49, 19.47], [-5.16, 13.17, 19.86], [-5.16, 8.38, 20.65], [1.03, 6.91, 21.24], [-5.14, 10.85, 21.41], [1.02, 4.44, 21.92], [-7.2, 9.31, 22.94], [3.08, 6.37, 23.2], [-5.11, 11.25, 23.99], [0.98, 4.68, 24.56], [-5.17, 8.88, 24.94], [1.25, 6.96, 25.7], [0.68, 2.6, 26.17], [-1.03, 5.33, 6.69], [3.1, 8.44, 7.03], [-3.09, 6.83, 7.62], [-1.03, 3.04, 7.96], [-3.09, 4.38, 8.6], [1.03, 9.24, 9.26], [-1.03, 6.38, 9.74], [-1.03, 3.36, 10.54], [-3.09, 4.82, 11.18], [3.1, 8.7, 11.26], [-3.1, 7.28, 11.94], [1.03, 10.31, 12.72], [-1.03, 5.34, 13.12], [3.1, 8.38, 13.9], [-3.1, 6.93, 14.54], [-1.03, 3.02, 14.67], [-3.1, 4.46, 15.31], [1.03, 9.25, 16.09], [-1.03, 6.4, 16.49], [-1.03, 3.36, 17.27], [-3.1, 4.81, 17.91], [3.1, 8.72, 18.05], [-3.1, 7.28, 18.68], [1.03, 10.31, 19.47], [-1.03, 5.34, 19.86], [3.1, 8.38, 20.65], [-3.1, 6.94, 21.32], [-1.06, 3.03, 21.38], [-3.11, 4.48, 22.09], [1.02, 9.17, 22.8], [-1.01, 6.39, 23.29], [-1.1, 3.32, 23.92], [-3.04, 4.75, 24.83], [3.04, 8.67, 24.71], [-2.22, 7.15, 26.44], [1.08, 10.06, 25.78], [2.46, 8.29, 38.08], [1.43, 6.34, 36.8], [2.46, 8.3, 35.16], [1.42, 6.34, 33.68], [2.46, 8.28, 32.11], [1.45, 6.33, 30.55], [2.52, 8.2, 29.01], [1.12, 6.48, 27.4], [-6.2, 5.94, 38.08], [-3.11, 11.82, 36.8], [-6.21, 5.95, 35.16], [-3.12, 11.82, 33.68], [-6.23, 5.93, 32.18], [-3.16, 11.75, 30.6], [-2.17, 13.63, 29.28], [-2.78, 11.38, 27.57], [-4.97, 12.99, 38.08], [-6.0, 11.03, 36.8], [-4.97, 12.99, 35.16], [-6.01, 11.03, 33.68], [-4.99, 12.98, 32.09], [-6.01, 11.04, 30.59], [-4.98, 12.97, 28.87], [-6.38, 10.98, 27.6], [0.4, 4.38, 38.08], [-0.64, 2.42, 36.8], [0.39, 4.38, 35.16], [-0.64, 2.42, 33.68], [0.4, 4.38, 32.12], [-0.68, 2.43, 30.57], [0.43, 4.35, 29.09], [-0.7, 2.49, 27.49], [-1.25, 10.64, 38.08], [-2.29, 8.69, 36.8], [-1.26, 10.64, 35.16], [-2.29, 8.69, 33.68], [-1.26, 10.63, 32.16], [-2.31, 8.7, 30.61], [-1.21, 10.58, 29.18], [-2.53, 8.75, 27.52], [-4.14, 9.86, 38.08], [-5.18, 7.9, 36.8], [-4.15, 9.86, 35.16], [-5.18, 7.9, 33.68], [-4.16, 9.85, 32.12], [-5.21, 7.88, 30.62], [-4.24, 9.79, 29.04], [-5.3, 7.39, 27.71], [-7.03, 9.07, 38.08], [-3.94, 14.95, 36.8], [-7.04, 9.08, 35.16], [-3.94, 14.95, 33.68], [-7.05, 9.09, 32.14], [-3.97, 14.93, 30.59], [-7.08, 9.1, 29.12], [-7.68, 7.21, 27.46], [-0.43, 7.51, 38.08], [-1.46, 5.55, 36.8], [-0.43, 7.51, 35.16], [-1.47, 5.56, 33.68], [-0.42, 7.51, 32.13], [-1.44, 5.61, 30.56], [-0.4, 7.72, 29.14], [-1.16, 6.1, 27.53], [-3.32, 6.73, 38.08], [-4.35, 4.77, 36.8], [-3.32, 6.73, 35.16], [-4.35, 4.77, 33.68], [-3.32, 6.72, 32.16], [-4.35, 4.78, 30.63], [-3.32, 6.75, 29.17], [-4.78, 4.87, 27.64], [-2.49, 3.6, 38.08], [0.6, 9.47, 36.8], [-2.5, 3.6, 35.16], [0.6, 9.47, 33.68], [-2.49, 3.62, 32.11], [0.66, 9.51, 30.59], [-2.51, 3.83, 29.03], [1.1, 9.78, 27.52]], "largest_force_eV_per_A": 0.066}, "notes_on_the_results": {"warnings": ["The joined cell has rearranged, moving an atom of H in BaH₂ by 1.4 Å, and another search could end elsewhere."]}, "run_times": ["structure search with the learned potential PET-MAD and D3 (188 atoms): 356 s on 16 vCPUs (AMD EPYC).", "r²SCAN+rVV10 potentials and edges of a bulk crystal in our DFT code (12 atoms): 6 s on 16 vCPUs (AMD EPYC).", "HSE06 band edges of a bulk crystal in our DFT code (12 atoms): 14 s on 16 vCPUs (Intel Xeon).", "r²SCAN+rVV10 relaxation of a slab in our DFT code, 6 runs (80 to 188 atoms): 50 to 1,624 s each on 16 vCPUs (AMD EPYC, Intel Xeon).", "r²SCAN+rVV10 single point of a slab in our DFT code, 2 runs (188 atoms): 288 to 337 s each on 60 vCPUs (Intel Xeon).", "r²SCAN+rVV10 single point of a slab in our DFT code, 3 runs (80 to 108 atoms): 74 to 132 s each on 16 vCPUs (AMD EPYC, Intel Xeon)."]}